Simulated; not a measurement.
{"material": "R-3m AgInO₂(01-12) on I4/m Ga₂Te₅(101)", "family": "junctions of semiconductors and insulators", "design": {"substrate": "Ga2Te5", "film": "AgInO2", "fit": 1}, "method": "One abrupt interface between two stoichiometric slabs in vacuum, at 0 K, with the film strained to the substrate. Indices are on the axes of each space group's standard setting. Each crystal was relaxed beforehand in r²SCAN+rVV10 in VASP. The learned potential PET-MAD ranked its faces and endings, and with D3 chose the arrangement, and but for magnetic metals and some other magnets set the film's thinning and inner displacements and each slab's far face, which DFT holds as they are. r²SCAN+rVV10 in our DFT code (PAW, 480 eV, dipole correction) relaxed up to 6 Å on each side of the interface, and the same atoms of each slab alone, for up to three pairs of endings. The values are those of the pair with the highest work of separation less the cost of its two cuts, which is the potential's less what the bare slabs gain in DFT. Band edges are those of the unstrained bulk crystals in HSE06, plus any spin–orbit shift from r²SCAN in VASP, lined up by the atoms' potentials in each slab's middle, and followed to the interface along any field there.", "check_against_measurements": {"summary": "The valence offsets were compared with published measurements on 103 pairs, whatever face was measured, and the conduction offsets on 40, many of them derived from measured gaps. They were 0.91 and 0.93 eV off (root mean square). Half of the valence offsets were within 0.38 eV, but 19 missed by over 1 eV, and the worst by 3.9 eV. Sorted afterwards, those with a face that is said to be made neutral by a partly filled plane, or with a warning of a field, did no better than predicting no change, and those with a gap of over 6 eV were about 1.2 eV off. The work and the dipole are unchecked. About a fifth of the library was added after this comparison: most of its magnets, ordered alloys and semimetals, every crystal of over 24 atoms, and those with Pr, Nd or a noble gas.", "properties": {"valence offset": {"bar": "missed, with a mean error in a change of 0.92 eV, against a bar of 0.35 and 1.76 for predicting no change", "least_change_taken_as_resolved": "0.95 eV"}, "conduction offset": {"bar": "missed, with a mean error in a change of 0.70 eV, against a bar of 0.35 and 1.42 for predicting no change", "least_change_taken_as_resolved": "0.95 eV"}}}, "known_limit": "Our DFT code often warns that a k-mesh, which is shifted off Γ, lacks the crystal's symmetry. For 107 bulk crystals with that warning, the HSE06 gaps were within 0.1 eV of VASP's. Its effect on the slabs is untested.", "warnings": ["Nothing tests how far the two crystals would react in time, or whether this interface could be grown. Other faces, endings or oxygen contents can give very different values."], "substrate": {"formula": "Ga2Te5", "space_group": "I4/m", "lattice_lengths_A": [8.016, 8.016, 6.861], "face": "(101)", "cells_in_the_ending": 1, "outer_planes_before_relaxing": "Te, Ga at 0.4 Å, Te at 0.8 Å, Te at 1.7 Å", "on_the_relaxed_bare_face": "each element's outermost atom lies at a depth of 0.0 Å for Te and 1.5 Å for Ga", "hse06_gap_eV": 1.5, "r2scan_rvv10_gap_without_spin_orbit_coupling_eV": 1.18, "spin_orbit_coupling_included": true, "bare_ionisation_energy_eV": 5.47, "bare_electron_affinity_eV": 3.98}, "film": {"formula": "AgInO2", "space_group": "R-3m", "lattice_lengths_A": [3.275, 3.275, 18.912], "face": "(01-12)", "cells_in_the_ending": 1, "outer_planes_before_relaxing": "O, AgIn at 0.6 Å, O at 1.2 Å, O at 2.7 Å", "on_the_relaxed_bare_face": "each element's outermost atom lies at a depth of 0.0 Å for O, 0.7 Å for In and 0.8 Å for Ag", "note": "The lattice lengths are the unstrained crystal's, and the bare levels the strained film's.", "hse06_gap_eV": 1.62, "r2scan_rvv10_gap_without_spin_orbit_coupling_eV": 0.7, "spin_orbit_coupling_included": true, "bare_ionisation_energy_eV": 6.38, "bare_electron_affinity_eV": 4.76}, "fit": "4 cells of AgInO₂(01-12) on 2 of Ga₂Te₅(101), with [2-1-10] along [1-1-1], in 84.6 Å² and 214 atoms; the film is strained by +1.3% and −3.2% in the plane and +1.8% along its normal", "values": {"valence_offset_eV": -1.2, "conduction_offset_eV": -1.08, "work_of_separation_J_per_m2": 0.81, "shortest_distance_across_A": 1.9, "interface_dipole_eV": -0.3, "alignment": "staggered (type II), with the lower conduction edge in AgInO₂ and the higher valence edge in Ga₂Te₅"}, "standard_errors": {}, "definitions": {"valence_offset_eV": "The film's valence edge less the substrate's.", "conduction_offset_eV": "The film's conduction edge less the substrate's.", "work_of_separation_J_per_m2": "The energy to part the interface into two relaxed slabs, with the film still strained.", "shortest_distance_across_A": "The shortest distance between an atom of the substrate and one of the film.", "interface_dipole_eV": "How far joining raises the film's levels against the substrate's, from where a common vacuum level puts them."}, "search": ["the learned potential PET-MAD, with D3's dispersion, relaxed 32 placings, and has a work of separation of 0.76 J/m² for this one", "Ga₂Te₅ ends, before relaxing and in one cell of its face, in Te, Ga at 0.4 Å, Te at 0.8 Å, Te at 1.7 Å", "AgInO₂ ends, before relaxing and in one cell of its face, in O, AgIn at 0.6 Å, O at 1.2 Å, O at 2.7 Å"], "other_endings": [], "bonding": "shortest distance across 1.90 Å (O–Ga, the film's atom first); contacts within 1.17 times their covalent radii and 0.7 Å of both atoms' shortest: O–Ga 2.4 per nm² at 1.90–1.92 Å, In–Te 2.4 per nm² at 2.91–3.07 Å, Ag–Te 1.2 per nm² at 3.11 Å", "structure": {"cell_A": [[6.626, 0.0, 0.0], [-3.073, 12.766, 0.0], [0.0, 0.0, 64.0]], "symbols": "Te Ga Te Te Te Ga Te Te Ga Te Te Te Ga Te Te Ga Te Te Te Ga Te Te Ga Te Te Te Ga Te Te Ga Te Te Te Ga Te Te Ga Te Te Te Ga Te Te Ga Te Te Te Ga Te Te Ga Te Te Te Ga Te Te Ga Te Te Te Ga Te Te Ga Te Te Te Ga Te O Ag In O O Ag In O O Ag In O O Ag In O O Ag In O O Ag In O O Ag In O O Ag In O O Ag In O O Ag In O O Ag In O O Ag In O O Ag In O O Ag In O O Ag In O O Ag In O O Ag In O O Ag In O O Ag In O O Ag In O O Ag In O O Ag In O O Ag In O O Ag In O O Ag In O O Ag In O O Ag In O O Ag In O O Ag In O O Ag In O O Ag In O O Ag In O O Ag In O O Ag In O O Ag In O O Ag In O", "substrate_atoms": 70, "positions_from_the_learned_potential_A": [[3.45, 4.49, 7.17], [2.31, 2.76, 8.61], [-0.08, 1.8, 8.17], [-0.99, 4.57, 8.97], [3.33, 0.95, 10.2], [0.71, 0.62, 10.42], [1.69, 4.56, 10.84], [-0.24, 1.68, 12.67], [0.72, 5.58, 13.08], [4.73, 5.31, 13.42], [2.26, 1.71, 14.39], [1.55, 4.5, 15.35], [5.57, 4.23, 15.69], [4.75, 1.75, 16.11], [4.61, 5.36, 17.88], [3.79, 2.88, 18.3], [1.18, 2.61, 18.63], [0.48, 5.4, 19.6], [4.63, 1.8, 20.56], [2.02, 1.53, 20.9], [2.98, 5.43, 21.32], [1.05, 2.67, 23.09], [0.24, 0.18, 23.51], [-0.6, 6.29, 23.85], [3.55, 2.7, 24.81], [2.85, 5.49, 25.78], [0.24, 5.22, 26.11], [-0.57, 2.73, 26.53], [-0.74, 6.35, 28.3], [5.03, 3.86, 28.69], [2.49, 3.64, 29.3], [6.55, 0.02, 29.99], [-0.57, 2.81, 30.83], [3.56, 2.69, 31.58], [2.51, 0.26, 31.67], [-1.4, 10.87, 7.17], [4.09, 9.14, 8.61], [1.7, 8.18, 8.17], [0.78, 10.95, 8.97], [-1.52, 7.33, 10.2], [2.49, 7.0, 10.42], [3.46, 10.94, 10.84], [1.53, 8.06, 12.67], [2.5, 11.96, 13.08], [-0.12, 11.69, 13.42], [4.03, 8.1, 14.39], [3.33, 10.89, 15.35], [0.72, 10.61, 15.69], [-0.1, 8.13, 16.11], [-0.24, 11.75, 17.88], [-1.06, 9.26, 18.3], [2.96, 8.99, 18.63], [2.26, 11.78, 19.6], [-0.22, 8.19, 20.56], [3.79, 7.91, 20.9], [-1.87, 11.81, 21.32], [2.83, 9.05, 23.09], [2.02, 6.57, 23.51], [1.18, 12.68, 23.85], [-1.3, 9.08, 24.81], [-2.0, 11.87, 25.78], [2.02, 11.6, 26.11], [1.2, 9.12, 26.53], [1.01, 12.7, 28.29], [0.13, 10.22, 28.68], [4.15, 9.97, 29.16], [1.64, 6.46, 30.05], [0.96, 9.23, 30.94], [-1.69, 9.12, 31.55], [4.34, 6.59, 31.67], [3.92, 5.35, 56.83], [3.98, 7.28, 56.06], [2.27, 4.29, 56.12], [3.92, 2.92, 55.56], [2.26, 4.69, 54.01], [2.32, 6.64, 53.34], [3.92, 3.43, 53.42], [2.26, 2.22, 52.75], [3.92, 4.04, 51.3], [3.97, 5.99, 50.66], [2.26, 2.8, 50.67], [3.91, 1.56, 50.04], [2.25, 3.25, 48.53], [2.3, 5.2, 47.9], [3.9, 2.01, 47.9], [2.36, 7.15, 47.27], [3.89, 2.46, 45.77], [3.94, 4.41, 45.13], [2.35, 7.6, 45.14], [4.0, 6.36, 44.51], [2.22, 1.67, 43.0], [2.27, 3.62, 42.37], [3.99, 6.81, 42.37], [2.33, 5.57, 41.74], [3.98, 7.26, 40.24], [3.92, 2.83, 39.6], [2.32, 6.02, 39.61], [3.97, 4.78, 38.98], [2.26, 6.6, 37.53], [2.2, 2.18, 36.9], [3.9, 5.33, 36.89], [2.21, 4.12, 36.21], [3.81, 5.94, 34.84], [4.06, 8.08, 34.36], [2.14, 4.78, 34.14], [3.7, 3.58, 33.26], [0.73, 11.73, 56.83], [3.86, 0.9, 56.06], [-0.93, 10.68, 56.12], [0.72, 9.3, 55.56], [-0.93, 11.07, 54.01], [2.2, 0.25, 53.34], [0.72, 9.82, 53.42], [-0.93, 8.6, 52.75], [0.73, 10.42, 51.3], [0.78, 12.37, 50.66], [-0.94, 9.18, 50.67], [0.71, 7.94, 50.04], [-0.95, 9.63, 48.53], [-0.89, 11.58, 47.9], [0.7, 8.39, 47.9], [2.24, 0.77, 47.27], [0.7, 8.84, 45.77], [0.75, 10.79, 45.13], [2.23, 1.22, 45.14], [0.8, 12.74, 44.51], [-0.98, 8.05, 43.0], [-0.92, 10.0, 42.37], [3.87, 0.43, 42.37], [-0.87, 11.95, 41.74], [3.86, 0.88, 40.24], [0.72, 9.21, 39.6], [-0.88, 12.4, 39.61], [0.77, 11.16, 38.98], [2.25, 0.22, 37.52], [-0.96, 8.6, 36.85], [0.85, 11.73, 36.87], [-0.83, 10.55, 36.12], [0.99, 12.44, 34.85], [3.91, 1.75, 34.46], [-0.7, 11.31, 34.04], [0.92, 10.02, 33.61], [0.61, 5.35, 56.83], [0.66, 7.28, 56.06], [5.58, 4.29, 56.12], [0.6, 2.92, 55.56], [-1.05, 4.69, 54.01], [-0.99, 6.64, 53.34], [0.6, 3.43, 53.42], [5.57, 2.22, 52.75], [0.61, 4.04, 51.3], [0.66, 5.99, 50.66], [5.57, 2.8, 50.67], [0.59, 1.56, 50.04], [5.56, 3.25, 48.53], [-1.01, 5.2, 47.9], [0.58, 2.01, 47.9], [-0.96, 7.15, 47.27], [0.58, 2.46, 45.77], [0.63, 4.41, 45.13], [-0.97, 7.6, 45.14], [0.68, 6.36, 44.51], [5.53, 1.67, 43.0], [5.59, 3.62, 42.37], [0.67, 6.81, 42.37], [-0.99, 5.57, 41.74], [0.67, 7.26, 40.24], [0.6, 2.83, 39.6], [-1.0, 6.02, 39.61], [0.65, 4.78, 38.98], [-1.06, 6.63, 37.52], [5.58, 2.2, 36.85], [0.57, 5.38, 36.87], [5.54, 4.15, 36.13], [0.54, 6.09, 34.78], [0.75, 8.1, 34.36], [-1.14, 4.85, 34.01], [0.5, 3.67, 33.48], [-2.58, 11.73, 56.83], [0.54, 0.9, 56.06], [2.39, 10.68, 56.12], [4.04, 9.3, 55.56], [2.38, 11.07, 54.01], [5.52, 0.25, 53.34], [4.04, 9.82, 53.42], [2.38, 8.6, 52.75], [4.04, 10.42, 51.3], [-2.53, 12.37, 50.66], [2.38, 9.18, 50.67], [4.03, 7.94, 50.04], [2.37, 9.63, 48.53], [2.42, 11.58, 47.9], [4.02, 8.39, 47.9], [5.55, 0.77, 47.27], [4.01, 8.84, 45.77], [-2.56, 10.79, 45.13], [5.54, 1.22, 45.14], [-2.51, 12.74, 44.51], [2.34, 8.05, 43.0], [2.39, 10.0, 42.37], [0.55, 0.43, 42.37], [2.45, 11.95, 41.74], [0.55, 0.88, 40.24], [4.04, 9.21, 39.6], [2.44, 12.4, 39.61], [-2.54, 11.16, 38.98], [5.56, 0.23, 37.53], [2.44, 8.55, 36.9], [-2.47, 11.77, 36.87], [2.56, 10.49, 36.2], [-2.49, 12.37, 34.73], [0.56, 1.67, 34.17], [2.59, 11.09, 34.12], [-2.26, 10.01, 33.15]], "relaxed_positions_A": [[3.45, 4.49, 7.17], [2.31, 2.76, 8.61], [-0.08, 1.8, 8.17], [-0.99, 4.57, 8.97], [3.33, 0.95, 10.2], [0.71, 0.62, 10.42], [1.69, 4.56, 10.84], [-0.24, 1.68, 12.67], [0.72, 5.58, 13.08], [4.73, 5.31, 13.42], [2.26, 1.71, 14.39], [1.55, 4.5, 15.35], [5.57, 4.23, 15.69], [4.75, 1.75, 16.11], [4.61, 5.36, 17.88], [3.79, 2.88, 18.3], [1.18, 2.61, 18.63], [0.48, 5.4, 19.6], [4.63, 1.8, 20.56], [2.02, 1.53, 20.9], [2.98, 5.43, 21.32], [1.05, 2.67, 23.09], [0.24, 0.18, 23.51], [-0.6, 6.29, 23.85], [3.55, 2.7, 24.81], [2.85, 5.49, 25.78], [0.24, 5.22, 26.11], [-0.57, 2.73, 26.53], [-0.73, 6.36, 28.31], [5.05, 3.86, 28.7], [2.51, 3.64, 29.3], [6.54, 0.01, 29.95], [-0.55, 2.78, 30.85], [3.56, 2.68, 31.58], [2.51, 0.26, 31.68], [-1.4, 10.87, 7.17], [4.09, 9.14, 8.61], [1.7, 8.18, 8.17], [0.78, 10.95, 8.97], [-1.52, 7.33, 10.2], [2.49, 7.0, 10.42], [3.46, 10.94, 10.84], [1.53, 8.06, 12.67], [2.5, 11.96, 13.08], [-0.12, 11.69, 13.42], [4.03, 8.1, 14.39], [3.33, 10.89, 15.35], [0.72, 10.61, 15.69], [-0.1, 8.13, 16.11], [-0.24, 11.75, 17.88], [-1.06, 9.26, 18.3], [2.96, 8.99, 18.63], [2.26, 11.78, 19.6], [-0.22, 8.19, 20.56], [3.79, 7.91, 20.9], [-1.87, 11.81, 21.32], [2.83, 9.05, 23.09], [2.02, 6.57, 23.51], [1.18, 12.68, 23.85], [-1.3, 9.08, 24.81], [-2.0, 11.87, 25.78], [2.02, 11.6, 26.11], [1.2, 9.12, 26.53], [1.01, 12.72, 28.29], [0.13, 10.23, 28.69], [4.16, 9.94, 29.15], [1.61, 6.46, 30.05], [0.96, 9.23, 30.96], [-1.69, 9.11, 31.56], [4.36, 6.56, 31.69], [3.93, 5.35, 56.82], [3.98, 7.29, 56.06], [2.27, 4.3, 56.11], [3.92, 2.93, 55.56], [2.26, 4.69, 54.0], [2.33, 6.64, 53.34], [3.92, 3.44, 53.41], [2.26, 2.22, 52.74], [3.92, 4.05, 51.29], [3.98, 6.0, 50.65], [2.26, 2.81, 50.66], [3.91, 1.57, 50.03], [2.25, 3.26, 48.53], [2.31, 5.2, 47.89], [3.9, 2.01, 47.9], [2.36, 7.16, 47.26], [3.89, 2.47, 45.76], [3.95, 4.41, 45.12], [2.35, 7.61, 45.13], [4.0, 6.37, 44.5], [2.22, 1.67, 43.0], [2.28, 3.62, 42.36], [3.99, 6.82, 42.36], [2.33, 5.58, 41.73], [3.98, 7.27, 40.23], [3.92, 2.83, 39.59], [2.32, 6.03, 39.6], [3.97, 4.79, 38.97], [2.26, 6.6, 37.53], [2.2, 2.18, 36.88], [3.91, 5.33, 36.87], [2.21, 4.12, 36.2], [3.81, 5.95, 34.84], [4.02, 8.09, 34.38], [2.15, 4.77, 34.13], [3.7, 3.57, 33.26], [0.73, 11.74, 56.82], [3.86, 0.9, 56.06], [-0.92, 10.68, 56.11], [0.73, 9.31, 55.56], [-0.93, 11.08, 54.0], [2.21, 0.26, 53.34], [0.73, 9.82, 53.41], [-0.93, 8.61, 52.74], [0.73, 10.43, 51.29], [0.78, 12.38, 50.65], [-0.93, 9.19, 50.66], [0.72, 7.95, 50.03], [-0.94, 9.64, 48.53], [-0.89, 11.59, 47.89], [0.71, 8.4, 47.9], [2.24, 0.77, 47.26], [0.7, 8.85, 45.76], [0.76, 10.8, 45.12], [2.23, 1.22, 45.13], [0.81, 12.75, 44.5], [-0.97, 8.06, 43.0], [-0.92, 10.01, 42.36], [3.87, 0.43, 42.36], [-0.86, 11.96, 41.73], [3.86, 0.88, 40.23], [0.73, 9.22, 39.59], [-0.87, 12.41, 39.6], [0.78, 11.17, 38.97], [2.25, 0.22, 37.52], [-0.95, 8.59, 36.83], [0.85, 11.73, 36.86], [-0.82, 10.55, 36.12], [0.99, 12.45, 34.84], [3.95, 1.74, 34.45], [-0.71, 11.31, 34.03], [0.92, 10.01, 33.62], [0.61, 5.35, 56.82], [0.67, 7.29, 56.06], [5.58, 4.3, 56.11], [0.61, 2.93, 55.56], [-1.05, 4.69, 54.0], [-0.98, 6.64, 53.34], [0.61, 3.44, 53.41], [5.58, 2.22, 52.74], [0.61, 4.05, 51.29], [0.66, 6.0, 50.65], [5.57, 2.81, 50.66], [0.6, 1.57, 50.03], [5.56, 3.26, 48.53], [-1.01, 5.2, 47.89], [0.59, 2.01, 47.9], [-0.95, 7.16, 47.26], [0.58, 2.47, 45.76], [0.64, 4.41, 45.12], [-0.96, 7.61, 45.13], [0.69, 6.37, 44.5], [5.53, 1.67, 43.0], [5.59, 3.62, 42.36], [0.68, 6.82, 42.36], [-0.98, 5.58, 41.73], [0.67, 7.27, 40.23], [0.61, 2.83, 39.59], [-0.99, 6.03, 39.6], [0.66, 4.79, 38.97], [-1.05, 6.63, 37.52], [5.59, 2.2, 36.84], [0.58, 5.38, 36.85], [5.55, 4.14, 36.12], [0.55, 6.09, 34.78], [0.77, 8.09, 34.36], [-1.14, 4.87, 33.99], [0.5, 3.67, 33.5], [-2.58, 11.74, 56.82], [0.55, 0.9, 56.06], [2.39, 10.68, 56.11], [4.04, 9.31, 55.56], [2.38, 11.08, 54.0], [5.52, 0.26, 53.34], [4.04, 9.82, 53.41], [2.38, 8.61, 52.74], [4.04, 10.43, 51.29], [-2.53, 12.38, 50.65], [2.38, 9.19, 50.66], [4.03, 7.95, 50.03], [2.37, 9.64, 48.53], [2.43, 11.59, 47.89], [4.02, 8.4, 47.9], [5.55, 0.77, 47.26], [4.01, 8.85, 45.76], [-2.56, 10.8, 45.12], [5.54, 1.22, 45.13], [-2.51, 12.75, 44.5], [2.34, 8.06, 43.0], [2.4, 10.01, 42.36], [0.56, 0.43, 42.36], [2.45, 11.96, 41.73], [0.55, 0.88, 40.23], [4.04, 9.22, 39.59], [2.44, 12.41, 39.6], [-2.54, 11.17, 38.97], [5.56, 0.23, 37.53], [2.44, 8.55, 36.89], [-2.47, 11.77, 36.85], [2.55, 10.48, 36.2], [-2.49, 12.37, 34.74], [0.53, 1.67, 34.18], [2.59, 11.08, 34.11], [-2.27, 10.01, 33.15]], "largest_force_eV_per_A": 0.052}, "run_times": ["structure search with the learned potential PET-MAD and D3 (214 atoms): 545 s on 16 vCPUs (AMD EPYC).", "r²SCAN+rVV10 potentials and edges of a bulk crystal in our DFT code, 2 runs (4 to 7 atoms): 7 s each on 16 vCPUs (Intel Xeon).", "HSE06 band edges of a bulk crystal in our DFT code, 2 runs (4 to 7 atoms): 6 to 8 s each on 16 vCPUs (AMD EPYC).", "r²SCAN+rVV10 relaxation of a slab in our DFT code, 3 runs (70 to 214 atoms): 83 to 836 s each on 16 vCPUs (AMD EPYC).", "r²SCAN+rVV10 single point of a slab in our DFT code, 3 runs (70 to 214 atoms): 104 to 711 s each on 16 vCPUs (AMD EPYC, Intel Xeon)."]}